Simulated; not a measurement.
{"subject": "a clean grain boundary", "material": "C (diamond)", "boundary": "Σ51 (551)[1-10] symmetric tilt boundary", "method": "Plane-wave PAW DFT in our DFT code, at 0 K, without vibrations or spin–orbit coupling. The cell is a periodic bicrystal of 80 atoms, with two equivalent boundaries about 10 Å apart. r²SCAN relaxed its atoms (to 0.01 eV/Å, from a shaken start in place of the program's test for saddles) and its third vector, with the other two held at r²SCAN's bulk lattice. The boundary's energy is the bicrystal's excess over the perfect crystal, on the same k-points in the plane. The work of separation is the energy to part one boundary into two faces in the same repeat, so it has no plastic work and no larger reconstruction. The faces are as the cut leaves them, and may keep part of the boundary. r²SCAN relaxed the faces on a coarser mesh, and their energy is on the bicrystal's. The values in HSE06 and PBEsol are single points on r²SCAN's structures, scaled evenly to each method's own bulk volume. The bicrystal's mesh has 16 k-points (11 in HSE06), a Gaussian smearing of 0.01 eV is extrapolated to none, and the smooth cutoff's middle is 450 eV in r²SCAN, 390 eV in HSE06 and 450 eV in PBEsol. The search for lower electronic states was on for these energies.", "search": "Potentials only proposed the structures. 4,197 trials, many with annealing, varied the grains' slide and the boundary's number of atoms, in repeats of up to 2 coincidence cells. Most ran on Tersoff's and Kumagai's potentials for silicon, scaled to this lattice, and the learned potential PET-MAD ranked the best. The first two searches, which were independent, did not end on the same energy. No other form came close on the potential, and r²SCAN relaxed this one. The cut is the weakest that the potential found among 98 flat and wavy ones, with the two weakest compared in r²SCAN.", "lab_check": "Our energies of semiconductors' boundaries have no lab check, as we found no usable measurement in Si or Ge.", "our_tests": "These are of samples from all our crystals. Of 62 boundaries searched again, about three times as long and from other seeds, 4 fell by 3 to 5% in energy and no other by over 1%. In 30, grains 1.7 times as thick changed the energy by 1.3% on average (at most 6.5%), and the excess volume by 0.03 Å (10% of its mean). Relaxing 13 again, with no symmetry and the program's own tolerances and test for saddles, left 12 within 0.5%, while one grain of the other transformed. On six, VASP's r²SCAN was within 3% of our DFT code's in the work of separation, and in the energy within 4%, or 0.003 J/m² for a twin of 0.02.", "doubts": ["Its work of separation is an upper bound, as a larger repeat or a further search may find a weaker cut.", "Some of these results are doubtful; see the notes after them."], "geometry": {"relation": "The upper grain is the lower one turned by 180° about the boundary's normal.", "disorientation_deg": 16.1, "lower_grain's_directions": {"x": "[1-10]", "y": "[1 1 -10]"}, "r²SCAN_lattice_constants_A": [3.56, 3.56, 3.56], "in_series": ["symmetric tilt about [1-10], at 163.9° (the tilt angle, which is 0° on (001))"]}, "boundary_energy_J_m2": {"r²SCAN": 2.536, "HSE06": 2.604, "PBEsol": 2.459}, "work_of_separation_J_m2": {"r²SCAN": 7.13, "HSE06": 8.55, "PBEsol": 7.99}, "agreement": "The methods agree on the sign of the boundary's energy, and span 6% of r²SCAN's value. The methods agree on the sign of the work of separation, and span 20% of r²SCAN's value.", "r²SCAN_plain_faces": {"about": "r²SCAN relaxed the perfect crystal's slab, 14 Å thick or more and in its smallest repeat, at the flat cut on this plane that the potential found weakest. Where the grains' planes differ, it's the mean of their two slabs. The work to those faces is the work of that cleaving less the boundary's energy.", "work_of_cleaving_the_perfect_crystal_J_m2": 10.1, "work_of_separation_to_those_faces_J_m2": 7.57}, "r²SCAN_form": {"about": "A bond joins atoms within 1.93 Å. An atom is disturbed if its nearest shells, of twelve or more atoms, lie, as a root mean square, over a tenth of the shortest bond from their places in either grain. A hole's radius is the distance from its middle to the nearest nucleus. Counts are for one boundary.", "excess_volume_A3_per_A2": 0.06, "repeat_in_coincidence_cells": 1, "repeat's_area_A2": 22.6, "the_boundary's_plane_is": "a mirror", "disturbed_atoms_per_nm2": 70.7, "net_bonds_missing_per_nm2": 0.0, "bonds_cut_in_separation_per_nm2": 22.1, "shortest_distances_A": {"bicrystal": {"C–C": 1.46}, "bulk": {"C–C": 1.54}}, "roomiest_hole's_radius_A": {"bicrystal": 1.81, "bulk": 1.54}}, "r²SCAN_sites": {"about": "The 10 most disturbed of the boundary's unlike sites, and then the bulk's.", "columns": ["element", "height_over_the_boundary_A", "in_each_repeat", "bonds", "shortest_bond_A", "mean_bond_A", "voronoi_volume_A3", "bader_charge_e"], "rows": [["C", 0.8, 2, 4, 1.49, 1.54, 5.9, -0.02], ["C", 0.0, 1, 4, 1.54, 1.63, 6.9, -0.03], ["C", 0.0, 1, 4, 1.46, 1.48, 5.0, -0.01], ["C", 1.08, 2, 4, 1.46, 1.5, 5.1, 0.01], ["C", 0.0, 1, 4, 1.54, 1.57, 6.0, 0.01], ["C", 0.0, 1, 4, 1.5, 1.5, 5.3, 0.01], ["C", 1.72, 2, 4, 1.49, 1.55, 5.8, 0.03], ["C", 1.53, 2, 4, 1.54, 1.59, 6.3, -0.01], ["C", 1.3, 2, 4, 1.53, 1.55, 5.8, -0.01], ["C", 1.26, 2, 4, 1.5, 1.53, 5.5, 0.0], ["C", "bulk", null, 4, 1.54, 1.54, 5.6, 0.0]]}, "band_edges_eV": {"about": "The bicrystal's levels are of its sampled k-points alone, which can miss their extremes by tenths of an eV, and a level within about 0.05 eV of an edge can't be told from it. The grains' edges are the perfect crystal's, aligned by the potentials at the atoms in their middles, and where the grains differ, the edge nearer to midgap is taken, and their offset alone narrows the cell's gap. A level beyond its edge, or a gap wider than the crystal's, comes from that sampling or the thin grains, and means only that no level was found in the gap there.", "r²SCAN": {"gap": 3.7, "the_perfect_crystal's_gap": 4.36, "highest_filled_level_over_the_valence_edge": -0.03, "lowest_empty_level_over_the_conduction_edge": -0.7}, "HSE06": {"gap": 4.69, "the_perfect_crystal's_gap": 5.36, "highest_filled_level_over_the_valence_edge": -0.03, "lowest_empty_level_over_the_conduction_edge": -0.7}, "PBEsol": {"gap": 3.41, "the_perfect_crystal's_gap": 4.04, "highest_filled_level_over_the_valence_edge": -0.03, "lowest_empty_level_over_the_conduction_edge": -0.66}}, "r²SCAN_structure": {"about": "The relaxed bicrystal, in Cartesian Å. One boundary lies at z = 10.03, and the other at about 0.", "cell": [[2.517, 0.0, 0.0], [1.259, 8.989, 0.0], [0.0, 0.0, 20.062]], "atoms": ["C 3.15 7.09 0.00", "C 0.63 0.72 0.00", "C 1.89 1.55 0.00", "C 1.89 6.20 0.00", "C 0.63 3.37 0.80", "C 1.89 2.54 1.08", "C 1.89 8.91 1.26", "C 3.15 8.03 1.30", "C 1.89 5.40 1.53", "C 3.15 4.54 1.72", "C 1.89 1.84 2.36", "C 0.63 0.95 2.43", "C 3.15 7.30 2.64", "C 1.89 6.43 2.73", "C 0.63 3.82 3.20", "C 1.89 2.93 3.39", "C 0.63 0.25 3.75", "C 3.15 8.35 3.82", "C 1.89 5.72 4.14", "C 3.15 4.85 4.31", "C 1.89 2.22 4.76", "C 0.63 1.34 4.86", "C 3.15 7.65 5.17", "C 1.89 6.76 5.27", "C 0.63 4.14 5.72", "C 1.89 3.27 5.89", "C 0.63 0.64 6.21", "C 3.15 8.74 6.28", "C 1.89 6.05 6.64", "C 3.15 5.17 6.83", "C 1.89 2.56 7.30", "C 0.63 1.69 7.39", "C 3.15 8.03 7.60", "C 1.89 7.15 7.67", "C 0.63 4.45 8.31", "C 1.89 3.59 8.50", "C 0.63 0.96 8.73", "C 1.89 0.08 8.77", "C 1.89 6.45 8.95", "C 3.15 5.62 9.24", "C 0.63 1.90 10.03", "C 3.15 8.27 10.03", "C 1.89 7.43 10.03", "C 1.89 2.79 10.03", "C 3.15 5.62 10.83", "C 1.89 6.45 11.11", "C 1.89 0.08 11.29", "C 0.63 0.96 11.33", "C 1.89 3.59 11.56", "C 0.63 4.45 11.75", "C 1.89 7.15 12.39", "C 3.15 8.03 12.46", "C 0.63 1.69 12.68", "C 1.89 2.56 12.76", "C 3.15 5.17 13.23", "C 1.89 6.05 13.42", "C 3.15 8.74 13.78", "C 0.63 0.64 13.85", "C 1.89 3.27 14.17", "C 0.63 4.14 14.34", "C 1.89 6.76 14.79", "C 3.15 7.65 14.89", "C 0.63 1.34 15.20", "C 1.89 2.22 15.30", "C 3.15 4.85 15.75", "C 1.89 5.72 15.92", "C 3.15 8.35 16.24", "C 0.63 0.25 16.32", "C 1.89 2.93 16.67", "C 0.63 3.82 16.86", "C 1.89 6.43 17.33", "C 3.15 7.30 17.42", "C 0.63 0.95 17.63", "C 1.89 1.84 17.70", "C 3.15 4.54 18.34", "C 1.89 5.40 18.53", "C 3.15 8.03 18.77", "C 1.89 8.91 18.80", "C 1.89 2.54 18.98", "C 0.63 3.37 19.27"]}, "notes_on_the_results": {"doubts": ["On the final mesh the cleaved cell has a force of 0.5 eV/Å left.", "In r²SCAN, HSE06 and PBEsol the cleaved cell is spin-polarised."]}, "run_times": ["search for the boundary's low forms, on Tersoff's potential for silicon (in LAMMPS) and the learned potential PET-MAD, 2 runs: 948 to 1,137 s each on 16 vCPUs (AMD EPYC, Intel Xeon).", "search for the boundary's low forms, on Kumagai's potential for silicon (in LAMMPS) and the learned potential PET-MAD, 2 runs: 563 to 1,115 s each on 16 vCPUs (AMD EPYC, Intel Xeon).", "r²SCAN relaxation of the bulk, in our DFT code (2 atoms): 4 s on 16 vCPUs (AMD EPYC).", "r²SCAN relaxation of one form of the boundary, with single points of it and of the perfect crystal, in our DFT code (80 atoms): 31 s on 16 vCPUs (Intel Xeon).", "r²SCAN single points of the bicrystal and the perfect crystal, in our DFT code (80 atoms): 25 s on 16 vCPUs (AMD EPYC).", "search for the weakest cut, on the learned potential PET-MAD (80 atoms): 114 s on 16 vCPUs (AMD EPYC).", "r²SCAN relaxation and single point of the cleaved cell, in our DFT code, 2 runs (80 atoms): 1,125 to 2,060 s each on 16 vCPUs (AMD EPYC, Intel Xeon).", "HSE06 relaxation of the bulk, in our DFT code (2 atoms): 16 s on 16 vCPUs (AMD EPYC).", "HSE06 single points of the bicrystal and the perfect crystal, in our DFT code (80 atoms): 28 s on one H100.", "HSE06 single point of the cleaved cell, in our DFT code (80 atoms): 62 s on one H100.", "PBEsol relaxation of the bulk, in our DFT code (2 atoms): 5 s on 16 vCPUs (AMD EPYC).", "PBEsol single points of the bicrystal and the perfect crystal, in our DFT code (80 atoms): 17 s on one H100.", "PBEsol single point of the cleaved cell, in our DFT code (80 atoms): 20 s on one H100.", "search for the perfect crystal's weakest flat cut, on the learned potential PET-MAD (58 atoms): 35 s on 8 vCPUs (AMD EPYC).", "r²SCAN relaxation and single point of the cleaved cell, in our DFT code (58 atoms): 37 s on one H100."]}